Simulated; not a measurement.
{"material": "P-4m2 HgCdTe₂(001) [zincblende (100)] on I4/mmm Ba₂SnO₄(001)", "family": "junctions of semiconductors and insulators", "design": {"substrate": "Ba2SnO4", "film": "HgCdTe2", "fit": 1}, "method": "One abrupt interface between two stoichiometric slabs in vacuum, at 0 K, with the film strained to the substrate. Indices are on the axes of each space group's standard setting. Each crystal was relaxed beforehand in r²SCAN+rVV10 in VASP. The learned potential PET-MAD ranked its faces and endings, and with D3 chose the arrangement, and but for magnetic metals and some other magnets set the film's thinning and inner displacements and each slab's far face, which DFT holds as they are. r²SCAN+rVV10 in our DFT code (PAW, 480 eV, dipole correction) relaxed up to 6 Å on each side of the interface, and the same atoms of each slab alone, for up to three pairs of endings. The values are those of the pair with the highest work of separation less the cost of its two cuts, which is the potential's less what the bare slabs gain in DFT. Band edges are those of the unstrained bulk crystals in HSE06, plus any spin–orbit shift from r²SCAN in VASP, lined up by the atoms' potentials in each slab's middle, and followed to the interface along any field there.", "check_against_measurements": {"summary": "The valence offsets were compared with published measurements on 103 pairs, whatever face was measured, and the conduction offsets on 40, many of them derived from measured gaps. They were 0.91 and 0.93 eV off (root mean square). Half of the valence offsets were within 0.38 eV, but 19 missed by over 1 eV, and the worst by 3.9 eV. Sorted afterwards, those with a face that is said to be made neutral by a partly filled plane, or with a warning of a field, did no better than predicting no change, and those with a gap of over 6 eV were about 1.2 eV off. The work and the dipole are unchecked. About a fifth of the library was added after this comparison: most of its magnets, ordered alloys and semimetals, every crystal of over 24 atoms, and those with Pr, Nd or a noble gas.", "properties": {"valence offset": {"bar": "missed, with a mean error in a change of 0.92 eV, against a bar of 0.35 and 1.76 for predicting no change", "least_change_taken_as_resolved": "0.95 eV"}, "conduction offset": {"bar": "missed, with a mean error in a change of 0.70 eV, against a bar of 0.35 and 1.42 for predicting no change", "least_change_taken_as_resolved": "0.95 eV"}}}, "warnings": ["Spin–orbit coupling may close or invert HgCdTe₂'s gap, which these edges don't allow for, so they may be out by a few tenths of an eV.", "Under this face, HgCdTe₂'s ordered cell has planes with unlike shares of Hg and Cd, where a random alloy's are alike. So its bare levels and the values belong to this ordering and ending, and needn't be the alloy's.", "HgCdTe₂ is a small ordered cell, which stands for a crystal whose mixed atoms are usually disordered. Its gap and band edges may differ from a random one's by a few tenths of an eV.", "Nothing tests how far the two crystals would react in time, or whether this interface could be grown. Other faces, endings or oxygen contents can give very different values."], "caution": "Some of these results are doubtful; see the notes after them.", "substrate": {"formula": "Ba2SnO4", "space_group": "I4/mmm", "lattice_lengths_A": [4.144, 4.144, 13.277], "face": "(001)", "cells_in_the_ending": 1, "outer_planes_before_relaxing": "BaO, SnO₂ at 2.1 Å", "on_the_relaxed_bare_face": "each element's outermost atom lies at a depth of 0.0 Å for O, 0.1 Å for Ba and 2.0 Å for Sn", "hse06_gap_eV": 4.42, "r2scan_rvv10_gap_without_spin_orbit_coupling_eV": 3.47, "spin_orbit_coupling_included": true, "bare_ionisation_energy_eV": 4.86, "bare_electron_affinity_eV": 0.44}, "film": {"formula": "HgCdTe2", "space_group": "P-4m2", "lattice_lengths_A": [4.609, 4.609, 6.555], "face": "(001)", "cells_in_the_ending": 2, "outer_planes_before_relaxing": "Hg, Te₂ at 1.6 Å", "on_the_relaxed_bare_face": "each element's outermost atom lies at a depth of 0.0 Å for Hg, 0.1 Å for Te and 1.8 Å for Cd", "note": "The lattice lengths are the unstrained crystal's, and the bare levels the strained film's.", "hse06_gap_eV": 0.43, "r2scan_rvv10_gap_without_spin_orbit_coupling_eV": 0.29, "spin_orbit_coupling_included": true, "bare_ionisation_energy_eV": 5.08, "bare_electron_affinity_eV": 4.65}, "fit": "4 cells of HgCdTe₂(001) on 5 of Ba₂SnO₄(001), with [010] along [2-10], in 85.9 Å² and 169 atoms; the film is strained by +0.5% and +0.5% in the plane and −0.7% along its normal", "values": {"valence_offset_eV": 1.02, "conduction_offset_eV": -2.96, "work_of_separation_J_per_m2": 0.39, "shortest_distance_across_A": 2.24, "interface_dipole_eV": 1.25, "alignment": "straddling (type I), with the lower conduction edge in HgCdTe₂ and the higher valence edge in HgCdTe₂"}, "standard_errors": {}, "definitions": {"valence_offset_eV": "The film's valence edge less the substrate's.", "conduction_offset_eV": "The film's conduction edge less the substrate's.", "work_of_separation_J_per_m2": "The energy to part the interface into two relaxed slabs, with the film still strained.", "shortest_distance_across_A": "The shortest distance between an atom of the substrate and one of the film.", "interface_dipole_eV": "How far joining raises the film's levels against the substrate's, from where a common vacuum level puts them."}, "search": ["the learned potential PET-MAD, with D3's dispersion, relaxed 32 placings, and has a work of separation of 0.38 J/m² for this one", "Ba₂SnO₄ ends, before relaxing and in one cell of its face, in BaO, SnO₂ at 2.1 Å", "HgCdTe₂(001) is made neutral by a partly filled outer plane, and ends, before relaxing and in 2 cells of its face, in Hg, Te₂ at 1.6 Å", "HgCdTe₂'s indices are on its ordered cell's axes, and its (001) is the (100) face of its parent zincblende"], "other_endings": [], "bonding": "shortest distance across 2.24 Å (Hg–O, the film's atom first); contacts within 1.17 times their covalent radii and 0.7 Å of both atoms' shortest: Hg–O 1.2 per nm² at 2.24 Å, Hg–Ba 1.2 per nm² at 3.61 Å, Te–Ba 4.7 per nm² at 3.63–4.08 Å", "structure": {"cell_A": [[4.144, 8.288, 0.0], [-8.288, 4.144, 0.0], [0.0, 0.0, 57.6]], "symbols": "O Ba Sn O O Ba O O Ba Sn O O Ba O O Ba Sn O O Ba O O Ba Sn O O Ba O O Ba Sn O O Ba O O Ba Sn O O Ba O O Ba Sn O O Ba O O Ba Sn O O Ba O O Ba Sn O O Ba O O Ba Sn O O Ba O O Ba Sn O O Ba O O Ba Sn O O Ba O O Ba Sn O O Ba O O Ba Sn O O Ba O O Ba Sn O O Ba O Hg Te Te Cd Cd Te Te Hg Hg Te Te Cd Cd Te Te Hg Hg Te Te Cd Cd Te Te Hg Hg Te Te Cd Cd Te Te Hg Hg Te Te Cd Cd Te Te Hg Hg Te Te Cd Cd Te Te Hg Hg Te Te Cd Cd Te Te Hg Hg Te Te Cd Cd Te Te Hg", "substrate_atoms": 105, "positions_from_the_learned_potential_A": [[-4.15, 4.15, 6.93], [-2.07, 6.22, 7.03], [-4.15, 4.14, 8.97], [-2.07, 4.14, 8.97], [-4.15, 6.22, 8.97], [-2.08, 6.22, 10.92], [-4.14, 4.15, 11.04], [-2.07, 6.22, 13.54], [-4.14, 4.14, 13.66], [-2.07, 6.22, 15.61], [-4.14, 6.22, 15.61], [-2.07, 4.14, 15.61], [-0.0, 8.29, 17.55], [-2.07, 6.22, 17.68], [-4.12, 4.09, 20.16], [-2.05, 6.22, 20.31], [-4.14, 4.13, 22.23], [-2.07, 4.14, 22.24], [-4.14, 6.21, 22.15], [-2.16, 6.16, 24.22], [0.02, 8.29, 24.42], [-4.15, 8.29, 6.93], [-2.07, 10.36, 7.03], [-4.15, 8.29, 8.97], [-2.07, 8.29, 8.97], [-4.15, 10.36, 8.97], [-2.08, 10.36, 10.92], [-4.14, 8.29, 11.04], [-2.07, 10.36, 13.54], [-4.14, 8.29, 13.66], [-2.07, 10.36, 15.61], [-4.14, 10.36, 15.61], [-2.07, 8.29, 15.61], [-4.14, 4.14, 17.55], [-2.07, 10.36, 17.68], [-4.08, 8.31, 20.16], [-2.06, 10.34, 20.31], [-4.12, 8.29, 22.23], [-2.04, 8.29, 22.31], [-4.14, 10.36, 22.25], [-2.12, 10.49, 24.23], [-4.19, 4.21, 24.25], [-0.0, 0.0, 6.93], [-6.22, 6.22, 7.03], [4.14, 8.29, 8.97], [-6.22, 4.14, 8.97], [-0.0, 2.07, 8.97], [-6.22, 6.22, 10.92], [-0.0, 0.0, 11.04], [-6.22, 6.22, 13.54], [-8.29, 4.14, 13.66], [-6.22, 6.22, 15.61], [0.0, 2.07, 15.61], [-6.22, 4.14, 15.61], [-4.14, 8.29, 17.55], [-6.22, 6.22, 17.68], [4.09, 8.26, 20.16], [-6.21, 6.21, 20.29], [4.13, 8.29, 22.22], [-6.22, 4.14, 22.17], [0.01, 2.07, 22.16], [-6.22, 6.21, 24.15], [-4.18, 8.25, 24.25], [-0.0, 4.15, 6.93], [2.07, 6.22, 7.03], [-0.0, 4.14, 8.97], [2.07, 4.14, 8.97], [-0.0, 6.22, 8.97], [2.07, 6.22, 10.92], [-0.0, 4.15, 11.04], [2.07, 6.22, 13.54], [0.0, 4.14, 13.66], [2.07, 6.22, 15.61], [0.0, 6.22, 15.61], [-6.22, 8.29, 15.61], [4.14, 8.29, 17.55], [2.07, 6.22, 17.68], [-0.01, 4.2, 20.16], [2.07, 6.23, 20.31], [0.01, 4.15, 22.23], [-6.2, 8.3, 22.17], [0.01, 6.23, 22.32], [2.12, 6.09, 24.24], [-8.24, 4.18, 24.24], [-0.0, 8.29, 6.93], [-2.07, 2.07, 7.03], [-0.0, 8.29, 8.97], [2.07, 8.29, 8.97], [-4.15, 2.07, 8.97], [-2.08, 2.07, 10.92], [-0.0, 8.29, 11.04], [-2.07, 2.07, 13.54], [0.0, 8.29, 13.66], [-2.07, 2.07, 15.61], [-4.14, 2.07, 15.61], [2.07, 8.29, 15.61], [-0.0, 4.14, 17.55], [-2.07, 2.07, 17.68], [0.0, 8.29, 20.2], [-2.09, 2.06, 20.31], [0.01, 8.29, 22.29], [2.05, 8.28, 22.31], [0.0, 10.34, 22.32], [-1.98, 2.12, 24.22], [0.06, 4.08, 24.25], [-2.1, 4.29, 50.67], [-4.45, 5.48, 50.55], [0.26, 3.12, 50.56], [-1.05, 1.2, 48.87], [-5.2, 3.26, 48.87], [-7.28, 4.29, 47.25], [-5.19, 8.45, 47.25], [-2.09, 4.3, 45.62], [-6.23, 6.37, 45.62], [-4.16, 5.33, 43.98], [-0.02, 3.26, 43.98], [-1.06, 1.19, 42.36], [-5.2, 3.26, 42.36], [-7.27, 4.3, 40.74], [-5.2, 8.44, 40.74], [-2.09, 4.3, 39.11], [-6.23, 6.37, 39.11], [-4.16, 5.33, 37.47], [-0.02, 3.26, 37.47], [-1.06, 1.19, 35.85], [-5.2, 3.26, 35.85], [-7.27, 4.3, 34.23], [-5.2, 8.44, 34.23], [-2.09, 4.3, 32.6], [-6.23, 6.37, 32.6], [-4.16, 5.36, 30.92], [-0.03, 3.22, 30.92], [-1.16, 1.16, 29.31], [-5.17, 3.22, 29.35], [-7.38, 4.05, 27.66], [-5.07, 8.77, 27.72], [-6.22, 6.4, 27.78], [-4.17, 10.51, 50.67], [1.76, 7.55, 50.55], [-1.81, 9.34, 50.56], [-3.12, 7.41, 48.87], [1.02, 5.34, 48.87], [-1.06, 6.36, 47.25], [-3.12, 2.23, 47.25], [-4.16, 10.51, 45.62], [-0.02, 8.44, 45.62], [2.05, 7.4, 43.98], [-2.09, 9.48, 43.98], [-3.13, 7.4, 42.36], [1.02, 5.33, 42.36], [-1.06, 6.37, 40.74], [-3.13, 2.22, 40.74], [-4.16, 10.51, 39.11], [-0.02, 8.44, 39.11], [2.05, 7.4, 37.47], [-2.09, 9.48, 37.47], [-3.13, 7.4, 35.85], [1.02, 5.33, 35.85], [-1.06, 6.37, 34.23], [-3.13, 2.22, 34.23], [-4.16, 10.51, 32.6], [-0.02, 8.44, 32.6], [2.04, 7.41, 30.99], [-2.07, 9.49, 30.98], [-3.02, 7.43, 29.34], [0.98, 5.37, 29.39], [-1.17, 6.1, 27.68], [-3.06, 2.41, 27.63], [-0.01, 8.37, 26.68]], "relaxed_positions_A": [[-4.15, 4.15, 6.93], [-2.07, 6.22, 7.03], [-4.15, 4.14, 8.97], [-2.07, 4.14, 8.97], [-4.15, 6.22, 8.97], [-2.08, 6.22, 10.92], [-4.14, 4.15, 11.04], [-2.07, 6.22, 13.54], [-4.14, 4.14, 13.66], [-2.07, 6.22, 15.61], [-4.14, 6.22, 15.61], [-2.07, 4.14, 15.61], [0.0, 8.29, 17.55], [-2.07, 6.22, 17.68], [-4.13, 4.09, 20.17], [-2.06, 6.22, 20.31], [-4.15, 4.14, 22.24], [-2.07, 4.14, 22.25], [-4.14, 6.21, 22.18], [-2.15, 6.17, 24.22], [0.02, 8.29, 24.42], [-4.15, 8.29, 6.93], [-2.07, 10.36, 7.03], [-4.15, 8.29, 8.97], [-2.07, 8.29, 8.97], [-4.15, 10.36, 8.97], [-2.08, 10.36, 10.92], [-4.14, 8.29, 11.04], [-2.07, 10.36, 13.54], [-4.14, 8.29, 13.66], [-2.07, 10.36, 15.61], [-4.14, 10.36, 15.61], [-2.07, 8.29, 15.61], [-4.14, 4.14, 17.55], [-2.07, 10.36, 17.68], [-4.09, 8.31, 20.17], [-2.07, 10.35, 20.31], [-4.13, 8.29, 22.24], [-2.04, 8.29, 22.32], [-4.14, 10.36, 22.25], [-2.12, 10.47, 24.23], [-4.19, 4.2, 24.26], [-0.0, 0.0, 6.93], [-6.22, 6.22, 7.03], [4.14, 8.29, 8.97], [-6.22, 4.14, 8.97], [-0.0, 2.07, 8.97], [-6.22, 6.22, 10.92], [-0.0, 0.0, 11.04], [-6.22, 6.22, 13.54], [-8.29, 4.14, 13.66], [-6.22, 6.22, 15.61], [0.0, 2.07, 15.61], [-6.22, 4.14, 15.61], [-4.14, 8.29, 17.55], [-6.22, 6.22, 17.68], [4.09, 8.27, 20.17], [-6.21, 6.22, 20.3], [4.13, 8.29, 22.23], [-6.22, 4.13, 22.19], [0.01, 2.07, 22.18], [-6.21, 6.21, 24.16], [-4.18, 8.26, 24.26], [-0.0, 4.15, 6.93], [2.07, 6.22, 7.03], [-0.0, 4.14, 8.97], [2.07, 4.14, 8.97], [-0.0, 6.22, 8.97], [2.07, 6.22, 10.92], [-0.0, 4.15, 11.04], [2.07, 6.22, 13.54], [0.0, 4.14, 13.66], [2.07, 6.22, 15.61], [0.0, 6.22, 15.61], [-6.22, 8.29, 15.61], [4.14, 8.29, 17.55], [2.07, 6.22, 17.68], [-0.01, 4.2, 20.17], [2.07, 6.23, 20.31], [0.01, 4.15, 22.24], [-6.21, 8.3, 22.19], [0.0, 6.24, 22.32], [2.11, 6.11, 24.23], [-8.25, 4.17, 24.25], [-0.0, 8.29, 6.93], [-2.07, 2.07, 7.03], [-0.0, 8.29, 8.97], [2.07, 8.29, 8.97], [-4.15, 2.07, 8.97], [-2.08, 2.07, 10.92], [-0.0, 8.29, 11.04], [-2.07, 2.07, 13.54], [0.0, 8.29, 13.66], [-2.07, 2.07, 15.61], [-4.14, 2.07, 15.61], [2.07, 8.29, 15.61], [0.0, 4.14, 17.55], [-2.07, 2.07, 17.68], [-0.0, 8.29, 20.2], [-2.09, 2.07, 20.3], [0.0, 8.29, 22.28], [2.05, 8.28, 22.3], [0.0, 10.34, 22.32], [-1.98, 2.12, 24.21], [0.05, 4.08, 24.26], [-2.1, 4.29, 50.67], [-4.45, 5.48, 50.56], [0.26, 3.12, 50.57], [-1.05, 1.19, 48.88], [-5.2, 3.26, 48.88], [-7.28, 4.29, 47.26], [-5.19, 8.45, 47.26], [-2.09, 4.29, 45.62], [-6.23, 6.37, 45.62], [-4.16, 5.33, 43.99], [-0.02, 3.26, 43.99], [-1.06, 1.19, 42.37], [-5.2, 3.26, 42.37], [-7.27, 4.29, 40.75], [-5.2, 8.44, 40.75], [-2.09, 4.29, 39.11], [-6.23, 6.37, 39.11], [-4.16, 5.33, 37.48], [-0.02, 3.26, 37.48], [-1.06, 1.19, 35.86], [-5.2, 3.26, 35.86], [-7.27, 4.29, 34.24], [-5.2, 8.44, 34.24], [-2.09, 4.29, 32.6], [-6.23, 6.37, 32.6], [-4.16, 5.35, 30.95], [-0.02, 3.22, 30.95], [-1.16, 1.16, 29.32], [-5.19, 3.22, 29.36], [-7.4, 4.02, 27.69], [-5.04, 8.77, 27.73], [-6.23, 6.4, 27.76], [-4.17, 10.51, 50.67], [1.76, 7.55, 50.56], [-1.81, 9.34, 50.57], [-3.12, 7.41, 48.88], [1.02, 5.33, 48.88], [-1.06, 6.36, 47.26], [-3.12, 2.23, 47.26], [-4.16, 10.51, 45.62], [-0.02, 8.44, 45.62], [2.05, 7.4, 43.99], [-2.09, 9.47, 43.99], [-3.13, 7.4, 42.37], [1.02, 5.33, 42.37], [-1.06, 6.37, 40.75], [-3.13, 2.22, 40.75], [-4.16, 10.51, 39.11], [-0.02, 8.44, 39.11], [2.05, 7.4, 37.48], [-2.09, 9.47, 37.48], [-3.13, 7.4, 35.86], [1.02, 5.33, 35.86], [-1.06, 6.37, 34.24], [-3.13, 2.22, 34.24], [-4.16, 10.51, 32.6], [-0.02, 8.44, 32.6], [2.04, 7.41, 31.01], [-2.07, 9.48, 31.01], [-3.02, 7.43, 29.34], [1.01, 5.37, 29.39], [-1.15, 6.1, 27.7], [-3.06, 2.42, 27.66], [-0.01, 8.38, 26.66]], "largest_force_eV_per_A": 0.049}, "notes_on_the_results": {"known_limit": "Our DFT code often warns that a k-mesh, which is shifted off Γ, lacks the crystal's symmetry. For 107 bulk crystals with that warning, the HSE06 gaps were within 0.1 eV of VASP's. Its effect on the slabs is untested. ", "warnings": ["HgCdTe₂'s bare levels, and so the dipole, are those of its partly filled plane, and may be far from a real surface's. So may the line-up, where the crystals hardly bond.", "The joined cell has rearranged, moving an atom of Hg in HgCdTe₂ by 1.7 Å, and another search could end elsewhere.", "Alone, the slab of HgCdTe₂ has rearranged, moving an atom of Hg by 1.5 Å. Its bare levels are that slab's, and the work is measured against it."]}, "run_times": ["structure search with the learned potential PET-MAD and D3 (169 atoms): 303 s on 16 vCPUs (AMD EPYC).", "r²SCAN+rVV10 potentials and edges of a bulk crystal in our DFT code, 2 runs (4 to 7 atoms): 4 to 5 s each on 16 vCPUs (AMD EPYC).", "HSE06 band edges of a bulk crystal in our DFT code, 2 runs (4 to 7 atoms): 8 s each on 16 vCPUs (AMD EPYC, Intel Xeon).", "r²SCAN+rVV10 relaxation of a slab in our DFT code, 3 runs (64 to 169 atoms): 54 to 666 s each on 16 vCPUs (AMD EPYC, Intel Xeon).", "r²SCAN+rVV10 single point of a slab in our DFT code, 3 runs (64 to 169 atoms): 19 to 213 s each on 16 vCPUs (AMD EPYC, Intel Xeon)."]}